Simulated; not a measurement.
{"reaction": "SiCl3(CH2CH2CH3) + Si(OH)3(Si(OH)3) → Si(OH)3(SiCl2(CH2CH2CH3)) + SiCl(OH)3", "site": "Si(OH)3(Si(OH)3) stands for an oxygen vacancy, which is an Si–Si bond. The surface is silica.", "what": "Exchange. It breaks Si–Cl and Si–Si, and makes Si–Si and Si–Cl.", "about": "In area-selective deposition, unwanted growth often starts at a few sites or flaws of the surface that should stay bare. This is one first reaction at such a site, of a precursor, a fragment of one, an inhibitor, a co-reactant or a by-product. The second reactant is a small molecule that stands for one site of a surface, and its other groups only cap the bonds that would go on into the solid. It's free in the gas, so it lacks the solid's stiffness, crowding and neighbouring sites, and a cap that bends round and binds can set a value or a trend. Each molecule is taken as a monomer, though some dimerise, as many of Al's do. The entropies and rates are those of two free molecules, so they don't give a chance of sticking to a surface. The reaction was listed by rule, so the same pair may react faster in another way, and its molecules may never have been made. A complex may be held by a cap, and needn't be the lowest. Formulas show which atoms were joined at the start, and no multiple bonds.", "method": {"program": "PySCF 2.15.1, in Gaussian basis sets with density fitting. Elements beyond Kr have scalar-relativistic core potentials, and lighter ones no relativity.", "search": "The learned potential OrbMol-v2 searched each molecule's shapes, conformers and spins. It sought the path from random guesses with the bonds half made, and by drawing the free molecules together, and followed each saddle down on both sides. Isomers of one complex are taken to interconvert freely.", "structures": "The lowest few forms of each molecule and the lowest path's saddles were relaxed in ωB97X-D3(BJ), in def2-TZVP with def2-SVP on C and H. So were that path's intermediates, and the reactants' complex and the deepest one where the potential binds them by over 34 kJ/mol, in one whole spin. That functional also gave the harmonic vibrations (by finite differences), the dipoles, the Mayer bond orders and the Hirshfeld charges, whose free atoms are spherical, spin-restricted Hartree–Fock ones.", "energies": "Single points on those structures in def2-TZVPD, with no counterpoise correction. ωB97M-V is the main method, and each molecule has the spin that is lowest in it. Open shells are unrestricted, and so is a singlet saddle, pair's complex or molecule with a partly filled d shell, where ωB97X-D3(BJ) finds that lower. Those states were tested for stability only in that functional, from which the others start. The d⁰ molecules of Cr, Ru and Os were tested too, unless a doubt says otherwise, but are taken as open shells only where all four functionals prefer that by 8 kJ/mol or more, since exact exchange favours it. Other singlet molecules are restricted and untested. r²SCAN has no exact exchange, and usually puts barriers too low. Spin–orbit coupling is left out, but for the levels of free O, OH and halogen atoms, which are from separate first-order PBE0 runs in our DFT code.", "CCSD(T)": "On restricted Hartree–Fock orbitals with a frozen core, in def2-TZVPP, plus MP2's change on going to def2-QZVPP. It isn't extrapolated to a complete basis. Transition metals' outer s and p shells, and the d shells of Ga to Br and In to I, are correlated in these valence bases with no counterpoise correction, which overbinds their saddles and complexes (by up to 26 kJ/mol, or 39%, in a few tests in MP2).", "thermal_terms": "Ideal gases at 1 bar, of rigid rotors with unscaled harmonic vibrations, each in one conformer. The entropy of modes under about 100 cm⁻¹ is damped by Grimme's formula. All the methods share these terms.", "rates": "Transition-state theory from the free reactants over each saddle, with Eckart's tunnelling. That is in series with their meeting, as hard spheres 5 Å across, and with the products' parting, by detailed balance with such a meeting (or for a single product, with its falling apart at kT/h). They're forward rates, in the limit of high pressure, with any complex in a steady state. An error of 10 kJ/mol changes one eightfold at 300 °C. The shared entropies' error can be tenfold too, and isn't in the spread."}, "known_errors": ["Against measurements on small molecules, ωB97M-V missed three of our five marks. Its reaction enthalpies are off by 7 kJ/mol on average (8%) in 27 cases with no transition metal, which passed, and by 20 (24%) in 14 with one, which missed. Its 16 rates of abstraction are off threefold on average, which passed. Its 12 other rates are off twentyfold, and their changes between like cases by 106%, which missed. The worst are its only two of transition metals: Ti(NMe2)4 with NH3 is ten million times too slow, for no known reason, and Fe(CO)4 with H2, which changes spin, 20,000 times too fast. Its 20 activation energies are off by 7 kJ/mol (42%), which missed. In that order CCSD(T), which lacks that Ti case, is off by 6%, 16%, elevenfold, eightfold and 21%. Four more cases have no calculated rate. Nearly all the rates are of silanes and germanes, and none is of Mo, W, Ru, Rh or Ir, nor of an exchange between centres, a silylation, an addition to an oxo or a transfer of O.", "In 47 random cases with a rate, most of them small, a separate search from other random starts gave one over ten times higher in 1 (2%), by 300,000 times, and over ten times lower in 2.", "DFT refines only the potential's lowest saddle for a stage, unless that fails. ", "No site's model was checked against a measurement on a surface. So a small difference between two sites may be chance."], "molecules": {"SiCl3(CH2CH2CH3)": {"spin": "singlet", "reacting_bonds": ["Si–Cl 2.04 Å, order 1.20"], "charges_e": ["Si +0.36"], "dipole_D": 2.25, "symmetry_number": 1}, "Si(OH)3(Si(OH)3)": {"spin": "singlet", "reacting_bonds": ["Si–Si 2.32 Å, order 0.88"], "charges_e": ["Si +0.42"], "dipole_D": 0.12, "symmetry_number": 2}, "Si(OH)3(SiCl2(CH2CH2CH3))": {"spin": "singlet", "reacting_bonds": ["Si–Si 2.32 Å, order 0.88"], "charges_e": ["Si +0.27"], "dipole_D": 1.47, "symmetry_number": 1}, "SiCl(OH)3": {"spin": "singlet", "reacting_bonds": ["Si–Cl 2.06 Å, order 1.13"], "charges_e": ["Si +0.52"], "dipole_D": 0.68, "symmetry_number": 3}}, "reaction_enthalpy_at_298_K_kJ_mol": {"ωB97M-V": -16.5, "PW6B95-D3(BJ)": -18.1, "PBE0-D3(BJ)": -17.8, "r²SCAN-D4": -18.1, "CCSD(T)": -16.0, "range": "2.1 kJ/mol, 12% of their mean size", "signs": "agree"}, "of_which_zero_point_kJ_mol": -0.5, "reaction_entropy_at_298_K_J_mol_K": 1.2, "ωB97M-V_reaction_free_energy_at_1_bar_kJ_mol": {"100 °C": -17.0, "200 °C": -17.2, "300 °C": -17.3, "400 °C": -17.5}, "paths": [{"whole_spin": "singlet", "tries": 224, "path": "The lowest that one search found. A lower one may exist.", "another_search": "Those tries were in two searches, and the other's path is 0.5 powers of ten slower at 300 °C in ωB97M-V.", "stages": [{"saddle_between": "the reactants' complex and the products' complex, by descents on the potential, whose saddle is like this one", "imaginary_mode_cm-1": "62i", "enthalpy_over_the_free_reactants_at_298_K_kJ_mol": {"ωB97M-V": 205.1, "PW6B95-D3(BJ)": 183.1, "PBE0-D3(BJ)": 192.2, "r²SCAN-D4": 183.4, "range": "22.0 kJ/mol, 12% of their mean size", "signs": "agree"}, "of_which_zero_point_kJ_mol": 10.9, "entropy_at_298_K_J_mol_K": -234.7, "parting": ["Si–Cl 2.78 Å, order 0.31", "Si–Si 2.76 Å, order 0.29"], "forming": ["Si–Si 2.75 Å, order 0.41", "Si–Cl 2.94 Å, order 0.20"], "other_bonds_between_the_two": ["Si–Si 2.58 Å, order 0.48", "Cl–H 2.11 Å, order 0.13"], "charge_on_the_first_reactants_atoms_e": -0.27, "structure_Å": "C 0.00 0.00 0.00; H 1.01 0.18 -0.40; H -0.11 -1.08 0.17; H -0.73 0.29 -0.77; C -0.22 0.78 1.29; H 0.53 0.49 2.04; H -0.07 1.86 1.11; C -1.63 0.56 1.86; H -1.82 -0.52 1.99; H -2.39 0.95 1.16; Si -1.83 1.34 3.54; Cl -0.90 3.18 3.56; Cl -0.57 0.13 4.69; Cl -4.02 2.65 2.46; O -1.46 2.53 6.52; H -0.73 2.89 6.00; Si -2.91 2.42 5.83; O -3.77 1.63 6.96; H -4.73 1.66 6.79; O -3.58 3.73 5.23; H -3.77 3.72 4.26; Si -4.10 0.41 4.35; O -4.22 -0.36 2.93; H -4.41 0.24 2.20; O -3.80 -0.77 5.41; H -3.55 -0.51 6.31; O -5.39 1.31 4.80; H -5.60 1.99 4.15"}], "lowest_complexes_found": [{"what": "the products' complex", "enthalpy_over_the_free_reactants_at_298_K_kJ_mol": {"ωB97M-V": -67.6, "PW6B95-D3(BJ)": -67.8, "PBE0-D3(BJ)": -70.8, "r²SCAN-D4": -70.3, "range": "3.2 kJ/mol, 5% of their mean size", "signs": "agree"}, "entropy_at_298_K_J_mol_K": -195.0, "parting": ["Si–Cl 4.40 Å, order 0.00", "Si–Si 4.12 Å, order 0.00"], "forming": ["Si–Si 2.33 Å, order 0.88", "Si–Cl 2.06 Å, order 1.13"], "charge_on_the_first_reactants_atoms_e": -0.11}]}], "rates": {"°C": [100, 200, 300, 400], "log10_rate_constant_cm3_per_molecule_and_s": {"ωB97M-V": [-47.4, -41.1, -37.0, -34.1], "PW6B95-D3(BJ)": [-44.3, -38.7, -35.0, -32.4], "PBE0-D3(BJ)": [-45.6, -39.7, -35.8, -33.1], "r²SCAN-D4": [-44.3, -38.7, -35.0, -32.4], "range": [3.1, 2.4, 2.0, 1.7]}, "ωB97M-V_log10_chance_per_collision": [-37.8, -31.6, -27.5, -24.6], "ωB97M-V_limited_at_300_°C_by": "a saddle", "ωB97M-V_tunnelling_factor_at_the_highest_saddle": [1.0, 1.0, 1.0, 1.0]}, "doubts": ["Some of these results are doubtful; see the notes after them."], "notes_on_the_results": {"doubts": ["The highest saddle is also held by another of the model's groups (Cl–H 2.11 Å, order 0.13). Unless that is a neighbouring group of the site itself, a surface may not offer it, so the saddle may lie too low."]}, "run_times": ["search over shapes, conformers and spins, with the learned potential OrbMol-v2, 4 runs (8 to 20 atoms): 30 to 81 s each on 4 vCPUs (AMD EPYC).", "ωB97X-D3(BJ) relaxations and vibrations, and single points in four functionals, in PySCF, 3 runs (8 to 14 atoms): 154 to 528 s each on 8 vCPUs (AMD EPYC).", "ωB97X-D3(BJ) relaxations and vibrations, and single points in four functionals, in PySCF (20 atoms): 1,307 s on 16 vCPUs (AMD EPYC).", "search for a reaction's path, with the learned potential OrbMol-v2, 2 runs (28 atoms): 1,121 to 1,400 s each on 16 vCPUs (AMD EPYC).", "ωB97X-D3(BJ) saddle search and vibrations, and single points in four functionals, in PySCF, 2 runs (28 atoms): 3,519 to 4,057 s each on 32 vCPUs (AMD EPYC, Intel Xeon).", "ωB97X-D3(BJ) relaxation of a complex, its vibrations, and single points in four functionals, in PySCF, 2 runs (28 atoms): 3,993 to 4,382 s each on 32 vCPUs (AMD EPYC).", "CCSD(T) in a triple-zeta basis, and MP2 in that and a quadruple-zeta one, in PySCF, 2 runs (14 atoms): 1,480 to 1,543 s each on 16 vCPUs (AMD EPYC, Intel Xeon).", "CCSD(T) in a triple-zeta basis, and MP2 in that and a quadruple-zeta one, in PySCF (20 atoms): 7,008 s on 32 vCPUs (Intel Xeon).", "CCSD(T) in a triple-zeta basis, and MP2 in that and a quadruple-zeta one, in PySCF (8 atoms): 360 s on 8 vCPUs (AMD EPYC)."]}